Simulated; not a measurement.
{"formula": "CrRu6Ga5", "space_group": "Immm", "property": "plasma frequency and Fermi velocity", "method": {"name": "r²SCAN", "program": "The DFT code and BoltzTraP2 26.3.1", "known_error": "In our tests on 28 metals, its plasma frequencies missed the measured ones by 13% in the median and were mostly too high, most of all in the magnets Fe and FeSn, at 1.7 and 2.6 times the measured."}, "notes": ["BoltzTraP2 interpolated the bands from 1455 irreducible k-points. The sums over the Fermi surface are at 300 K, without spin–orbit coupling. The plasma frequency is Drude's, unscreened. All electrons are taken to have one mean free path λ, which isn't calculated. Correlations that make electrons heavier are left out.", "These are the figures of the magnetic order that is given, and can change much with that order.", "The remaining notes are on the crystal's structure and ground state.", "r²SCAN can give a metal moments that are too large, or that the real one lacks, and can choose the wrong order."], "values": {"plasma_frequency_eV": 4.33, "rms_fermi_velocity_1e5_m_per_s": 3.67, "resistivity_times_mean_free_path_1e-16_ohm_m2": 11.0, "lowest_plasma_frequency_eV": 3.69, "highest_plasma_frequency_eV": 4.8, "resistivity_times_mean_free_path_along_best_axis_1e-16_ohm_m2": 9.45, "resistivity_times_mean_free_path_along_worst_axis_1e-16_ohm_m2": 13.9, "spin_polarisation_of_current_percent": -12}, "structure": {"cell": {"a": 4.246, "b": 5.993, "c": 12.712}, "sites": [["Cr", "2a", 0, 0, 0], ["Ru", "4h", 0, 0.2427, 0.5], ["Ru", "8l", 0, 0.2533, 0.1683], ["Ga", "2d", 0.5, 0, 0.5], ["Ga", "4i", 0, 0, 0.3315], ["Ga", "4j", 0.5, 0, 0.159]], "relaxed_in": "r²SCAN", "starting_structure": "a guess, made by putting other elements into another crystal's structure, and relaxing or resizing it with learned potentials"}, "ground_state": {"method": "r²SCAN", "program": "dft", "energy_above_hull_meV_per_atom": 0, "magnetic_order": "ferromagnetic"}, "notes_on_the_results": {"notes": ["The plasma frequency is 4.80 eV along a, 4.44 along b and 3.69 along c, with a root mean square of 4.33.", "The resistivity times λ is 9.45 × 10⁻¹⁶ Ω m² along a, 10.4 along b and 13.9 along c, with a harmonic mean of 11.0.", "The mean plasma frequency is 2.87 eV for the majority spin and 3.25 eV for the minority spin, which add in squares. In these sums the two spins have 0.49 and 0.22 states per eV and atom, with root-mean-square velocities of 2.93 and 4.92 × 10⁵ m/s. With one relaxation time, the current's spin polarisation is 12%, in favour of the minority spin."]}, "run_times": {"this_property": ["r²SCAN single point with band energies, 9 runs (12 atoms, 576 k-points, spin-polarised): from 27 s (bands at 93 k-points) to 78 s (bands at 210 k-points) on 16 vCPUs, summing to 6.3 min.", "BoltzTraP2, band interpolation and Boltzmann transport, 4 runs (12 atoms): from 8 s (18 bands, 93 irreducible k-points) to 18 s (20 bands, 1,455 irreducible k-points) on 4 vCPUs (Intel Xeon), summing to 45 s.", "Together these used 1.7 vCPU-hours."]}}